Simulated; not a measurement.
{"formula": "RaCrS3", "space_group": "P6_3/mmc", "property": "magnetic ground state among collinear orders", "method": {"name": "r²SCAN", "program": "dft", "known_error": "On metals of V to Ni other than oxides and halides in our tests, it told rightly whether a magnet has a net moment or is an antiferromagnet in 82 of 96, made strong magnets' net moments 14% too large on average, and gave moments to 13 of 22 that have no magnetic order."}, "notes": ["The moments are spins alone, and a site's is that within a sphere whose radius is about 0.4 of its atom's shortest bond.", "The values with spin–orbit coupling rest on a further run, with no atom moved and the spins started along c. All the others leave it out.", "Nearly all the compounds of Ra from which the hull is built are copies of like elements' compounds, so a missing competing phase is likelier than usual.", "Plain r²SCAN's moments in the antiferromagnetic metals that we tested were about right where the measured ones are large, but 1 to 2 μB too high where those are about 2 μB or less. Plain r²SCAN also gives moments, small or large, to many metals that have no magnetic order.", "Without a U, r²SCAN can turn an insulating sulfide or selenide with moments into a metal, as r²SCAN did GaV₄S₈ in our tests, though most such metals had no gap in HSE06 either."], "caution": "Some of these results are doubtful; see the notes after them.", "values": {"magnetic_order": "antiferromagnetic", "kind_of_order_is_decided_in_this_method": false, "net_moment_μB_per_formula_unit": 0.0, "site_moments_μB": {"Cr": [2.24, -2.24], "S": [0.14, -0.14, 0.0]}, "with_spin_orbit": {"sizes_of_spin_moments_μB": {"Cr": 2.24}}, "without_it_on_the_same_k_points": {"sizes_of_spin_moments_μB": {"Cr": 2.24}}, "list_of_orders": [{"order": "spins opposed in all of the Cr–Cr pairs at 2.81 Å and none at 6.90 Å", "energy_meV_per_magnetic_atom": -2.0}, {"order": "spins opposed in all of the Cr–Cr pairs at 2.81 Å and 2/3 at 6.90 Å", "energy_meV_per_magnetic_atom": -0.8}, {"order": "parallel spins", "energy_meV_per_magnetic_atom": 0}, {"order": "spins opposed in none of the Cr–Cr pairs at 2.81 Å and 2/3 at 6.90 Å", "energy_meV_per_magnetic_atom": 0.5}, {"order": "the ground state's order (spins opposed in half of the Cr–Cr pairs at 2.81 Å and none at 6.90 Å)", "energy_meV_per_magnetic_atom": 4.3}]}, "structure": {"cell": {"a": 6.841, "c": 5.693}, "sites": [["Ra", "2c", "1/3", "2/3", 0.25], ["Cr", "2a", 0, 0, 0], ["S", "6h", 0.8403, 0.6806, 0.25]], "relaxed_in": "r²SCAN", "starting_structure": "a guess, made by putting other elements into another crystal's structure, with its cell estimated from like compounds, by learned potentials and a fit to DFT's volumes"}, "ground_state": {"method": "r²SCAN", "program": "dft", "energy_above_hull_meV_per_atom": 55}, "notes_on_the_results": {"notes": ["By their coarse meshes of k-points, the list's energies can be several meV off.", "The magnetic order is undecided, since the lowest states are too close to rank with confidence. One of them has a net moment of 2.0 μB per formula unit, and the values are for another. Spins are opposed in half of the Cr–Cr pairs at 2.85 Å. The spins form (001) layers 2.8 Å apart, two up and two down.", "This is the lowest state found from 11 collinear starts. The list's distances and energies, per Cr, are from rougher runs with fewer k-points, on the structure to which parallel spins first relaxed. With the two compared states relaxed and with the full k-points, this state lies 2.4 meV per Cr below parallel spins. The order that is lowest in the list ends 10.8 meV per Cr above this one. It seems to lack the change of structure that this one has. So that difference may be no coupling of the spins, and the pattern of the opposed spins is in doubt. The list leaves out further states, from +1.2 up.", "Parallel spins gain 9.4 meV per Cr on leaving the crystal's symmetry, under which the electrons share a degenerate level's orbitals equally. That comes from filling some of those orbitals rather than others, together with the distortion, and mostly from the filling if the atoms hardly move. The comparison of the orders allows for it.", "In its magnetic order, a distortion shifts atoms by up to 0.06 Å, which is averaged out in the structure that is given. Before that averaging, Cr has 6 S (3 at 2.34 and 3 at 2.40 Å)."]}}